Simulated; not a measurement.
{"material": "C2 Ni₅Ge₃(110) on P-1 HfZrO₄(101) [baddeleyite (-101)]", "family": "metals on semiconductors and insulators", "design": {"substrate": "HfZrO4", "film": "Ni5Ge3", "fit": 1}, "method": "One abrupt interface between two stoichiometric slabs in vacuum, at 0 K, with the film strained to the substrate. Indices are on the axes of each space group's standard setting. Each crystal was relaxed beforehand in r²SCAN+rVV10 in VASP. The learned potential PET-MAD ranked its faces and endings, and with D3 chose the arrangement, and but for magnetic metals and some other magnets set the film's thinning and inner displacements and each slab's far face, which DFT holds as they are. r²SCAN+rVV10 in our DFT code (PAW, 480 eV, dipole correction) relaxed up to 6 Å on each side of the interface, and the same atoms of each slab alone, for up to three pairs of endings. The values are those of the pair with the highest work of separation less the cost of its two cuts, which is the potential's less what the bare slabs gain in DFT. Band edges are those of the unstrained bulk crystals in HSE06, plus any spin–orbit shift from r²SCAN in VASP, lined up by the atoms' potentials in each slab's middle, and followed to the interface along any field there.", "check_against_measurements": {"summary": "The barriers were compared with published measurements on 249 pairs, whatever face was measured and with a pair's two barriers related by its measured gap, and were 0.45 eV off for electrons and 0.53 for holes (root mean square), with the largest misses on wide gaps. Their differences between two substrates under one metal beat predicting none, though for electrons only narrowly without the gaps of over 5 eV, but those between two metals on one substrate didn't: they were 0.44 eV off against 0.38, though 70% of those measured at 0.2 eV or more had the right sign. The works were compared with those of 62 pairs, mostly from liquid drops on ceramics or glass and then raised by 28% (the median by which the solid metals' calculated surface energies exceed their liquids' measured surface tensions), and were 0.76 J/m² too high on average, most of all on nitrides, SiC and diamond, and their differences were worse than predicting none (1.04 against 0.54 J/m²). The dipole is unchecked. Where two metals' barriers were calculated to differ by 0.65 eV or more, the measured difference was typically a third of that, so a ranking of metals is the calculation's, and may not hold in real contacts. The 25 electron barriers that were calculated at 0.6 eV or less, with 1.5 eV or more for holes, were 0.5 eV too low on average. About a fifth of the library was added after this comparison: most of its magnets, ordered alloys and semimetals, every crystal of over 24 atoms, and those with Pr, Nd or a noble gas. Eleven electron barriers with those metals, seven of them Cr's, were then 0.77 eV off, or 0.43 without Cr on BN, which was 2.2 eV too low. Three more were stopped unfinished.", "properties": {"electron barrier": {"bar": "missed, with an error in a change of substrate of 0.63 eV, against a bar of 0.40 and 1.31 for predicting no change", "least_change_taken_as_resolved": "0.65 eV"}, "hole barrier": {"bar": "missed, with an error in a change of substrate of 0.80 eV, against a bar of 0.40 and 1.71 for predicting no change", "least_change_taken_as_resolved": "0.8 eV"}}, "failed": {"a barrier's change between two metals on one substrate": "an error of 0.44 eV, against a bar of 0.40 and 0.38 for predicting no change", "work of separation": "an error in a change of 1.04 J/m², against a bar of 0.45 and 0.54 for predicting no change"}}, "known_limit": "Against measurements of liquid metals on crystals with a gap, this method's works of separation did worse than predicting no change. They are those of ideal, clean faces, and can be many times the measured ones, above all on diamond, SiC and nitrides.", "warnings": ["Under this face, HfZrO₄'s ordered cell has planes with unlike shares of Hf and Zr, where a random alloy's are alike. So its bare levels and the values belong to this ordering and ending, and needn't be the alloy's.", "HfZrO₄ is a small ordered cell, which stands for a crystal whose mixed atoms are usually disordered. Its gap and band edges may differ from a random one's by a few tenths of an eV.", "Nothing tests how far the two crystals would react in time, or whether this interface could be grown. Other faces, endings or oxygen contents can give very different values."], "caution": "Some of these results are doubtful; see the notes after them.", "substrate": {"formula": "HfZrO4", "space_group": "P-1", "lattice_lengths_A": [5.118, 5.194, 5.295], "face": "(101)", "cells_in_the_ending": 1, "outer_planes_before_relaxing": "O, HfO at 0.7 Å, HfO at 1.1 Å, O₂ at 1.9 Å (the cut goes through a plane of O₂, and leaves it partly filled, with O)", "on_the_relaxed_bare_face": "each element's outermost atom lies at a depth of 0.0 Å for O, 1.0 Å for Hf and 2.6 Å for Zr", "hse06_gap_eV": 5.37, "r2scan_rvv10_gap_without_spin_orbit_coupling_eV": 4.29, "spin_orbit_coupling_included": true, "bare_ionisation_energy_eV": 7.59, "bare_electron_affinity_eV": 2.23}, "film": {"formula": "Ni5Ge3", "space_group": "C2", "lattice_lengths_A": [10.693, 6.659, 6.286], "face": "(110)", "cells_in_the_ending": 1, "outer_planes_before_relaxing": "Ni, Ge at 0.4 Å, NiGe at 1.0 Å, Ni at 1.3 Å", "on_the_relaxed_bare_face": "each element's outermost atom lies at a depth of 0.0 Å for Ni and 0.3 Å for Ge", "note": "The lattice lengths are the unstrained crystal's, and the bare levels the strained film's.", "bare_work_function_eV": 4.69}, "fit": "2 cells of Ni₅Ge₃(110) on 2 of HfZrO₄(101), with [1-12] along [10-1], in 70.0 Å² and 216 atoms; the film is strained by +0.9% and −2.6% in the plane and +0.9% along its normal", "values": {"electron_barrier_eV": 1.72, "hole_barrier_eV": 3.65, "work_of_separation_J_per_m2": 1.4, "shortest_distance_across_A": 1.87, "interface_dipole_eV": 0.74}, "standard_errors": {"work_of_separation_J_per_m2": 0.03, "electron_barrier_eV": 0.04, "hole_barrier_eV": 0.04, "interface_dipole_eV": 0.03}, "definitions": {"electron_barrier_eV": "The substrate's conduction edge less the Fermi level.", "hole_barrier_eV": "The Fermi level less the substrate's valence edge.", "work_of_separation_J_per_m2": "The energy to part the interface into two relaxed slabs, with the film still strained.", "shortest_distance_across_A": "The shortest distance between an atom of the substrate and one of the film.", "interface_dipole_eV": "How far joining raises the film's levels against the substrate's, from where a common vacuum level puts them.", "standard_errors": "Rough allowances for tied endings, a field in a slab, charge in r²SCAN's bands or a semimetal's gap on the k-mesh. They aren't statistical, and leave out the method's own error."}, "search": ["the learned potential PET-MAD, with D3's dispersion, relaxed 120 placings of 6 pairs of endings, and has a work of separation of 1.54 J/m² for this one", "HfZrO₄ ends, before relaxing and in one cell of its face, in O, HfO at 0.7 Å, HfO at 1.1 Å, O₂ at 1.9 Å (the cut goes through a plane of O₂, and leaves it partly filled, with O)", "Ni₅Ge₃ ends, before relaxing and in one cell of its face, in Ni, Ge at 0.4 Å, NiGe at 1.0 Å, Ni at 1.3 Å", "HfZrO₄'s indices are on its ordered cell's axes, and its (101) is the (-101) face of its parent baddeleyite", "Ni₅Ge₃ is chiral, and the search may have laid it in either hand"], "other_endings": ["in the same DFT with HfZrO₄ ending in O, ZrO at 0.7 Å, ZrO at 1.1 Å, O₂ at 1.9 Å (the cut goes through a plane of O₂, and leaves it partly filled, with O), which ranks 0.06 J/m² behind: electron barrier 1.80 eV, hole barrier 3.57 eV, dipole +0.79 eV and work of separation 1.33 J/m², with a bare ionisation energy of 7.47 eV for HfZrO₄ and Ni–O nearest across (its joined cell's furthest atom, of O, moved 0.68 Å)", "in the same DFT with HfZrO₄ ending in O, ZrO at 0.7 Å, ZrO at 1.1 Å, O₂ at 1.9 Å (the cut goes through a plane of O₂, and leaves it partly filled, with O) and Ni₅Ge₃ ending in Ge, Ni at 0.5 Å, Ge at 0.9 Å, NiGe at 1.5 Å, which ranks 0.36 J/m² behind: electron barrier 1.99 eV, hole barrier 3.38 eV, dipole +0.69 eV and work of separation 1.17 J/m², with a bare ionisation energy of 7.47 eV for HfZrO₄, a bare work function of 4.78 eV for Ni₅Ge₃ and Ni–O nearest across (its joined cell's furthest atom, of Ge, moved 0.62 Å)", "another pair of endings ties with the first, in this ranking or in the potential's alone, so its values could have come first"], "bonding": "shortest distance across 1.87 Å (Ni–O, the film's atom first); contacts within 1.17 times their covalent radii and 0.7 Å of both atoms' shortest: Ni–O 7.1 per nm² at 1.87–2.13 Å, Ge–O 1.4 per nm² at 1.90 Å, Ni–Hf 2.9 per nm² at 2.72–2.74 Å, Ge–Hf 4.3 per nm² at 2.84–3.38 Å", "structure": {"cell_A": [[0.001, 6.738, 0.0], [-10.387, 0.0, 0.0], [0.0, 0.0, 50.4]], "symbols": "O Zr O O Zr O O Hf O O Hf O O Zr O O Zr O O Hf O O Hf O O Zr O O Zr O O Hf O O Hf O O Zr O O Zr O O Hf O O Hf O O Zr O O Zr O O Hf O O Hf O O Zr O O Zr O O Hf O O Hf O O Zr O O Zr O O Hf O O Hf O O Zr O O Zr O O Hf O O Hf O O Zr O O Zr O O Hf O O Hf O O Zr O O Zr O O Hf O O Hf O Ge Ni Ge Ni Ni Ge Ni Ni Ni Ge Ni Ni Ge Ni Ge Ni Ge Ni Ge Ni Ni Ge Ni Ni Ni Ge Ni Ni Ge Ni Ge Ni Ge Ni Ge Ni Ni Ge Ni Ni Ni Ge Ni Ni Ge Ni Ge Ni Ge Ni Ge Ni Ni Ge Ni Ni Ni Ge Ni Ni Ge Ni Ge Ni Ge Ni Ge Ni Ni Ge Ni Ni Ni Ge Ni Ni Ge Ni Ge Ni Ge Ni Ge Ni Ni Ge Ni Ni Ni Ge Ni Ni Ge Ni Ge Ni", "substrate_atoms": 120, "positions_from_the_learned_potential_A": [[-0.35, 0.86, 7.11], [-0.12, 5.8, 8.05], [-1.18, 3.84, 8.03], [-3.9, 4.19, 8.25], [-5.04, 2.32, 8.43], [-4.18, 0.34, 9.1], [-1.63, 6.02, 9.28], [-2.38, 4.04, 9.73], [-1.28, 2.04, 9.94], [-3.78, 2.52, 10.27], [-2.75, 0.57, 10.48], [-3.41, 5.34, 11.01], [-0.83, 4.21, 11.2], [-0.17, 2.32, 11.86], [-1.21, 0.32, 12.01], [-3.87, 0.79, 12.26], [-4.93, 5.52, 12.37], [-4.28, 3.59, 13.04], [-1.69, 2.49, 13.23], [-2.34, 0.53, 13.84], [-1.3, 5.29, 13.99], [-3.8, 5.77, 14.24], [-2.76, 3.79, 14.39], [-3.41, 1.84, 15.0], [-0.83, 0.73, 15.19], [-0.18, 5.52, 15.84], [-1.23, 3.54, 15.98], [-3.88, 4.02, 16.22], [-4.94, 2.03, 16.36], [-4.29, 0.09, 17.01], [-1.7, 5.72, 17.2], [-2.35, 3.77, 17.81], [-1.32, 1.78, 17.96], [-3.81, 2.27, 18.21], [-2.78, 0.28, 18.36], [-3.43, 5.07, 18.97], [-0.84, 3.96, 19.16], [-0.19, 2.02, 19.81], [-1.25, 0.03, 19.95], [-3.9, 0.51, 20.19], [-4.95, 5.27, 20.33], [-4.3, 3.32, 20.97], [-1.72, 2.21, 21.17], [-2.38, 0.27, 21.77], [-1.33, 5.04, 21.95], [-3.85, 5.51, 22.19], [-2.79, 3.52, 22.3], [-3.49, 1.59, 22.89], [-0.9, 0.44, 23.24], [-0.19, 5.25, 23.78], [-1.22, 3.29, 23.91], [-3.86, 3.78, 24.15], [-4.97, 1.79, 24.32], [-4.21, 6.57, 24.82], [-1.49, 5.44, 25.34], [-2.43, 3.47, 25.7], [-1.32, 1.56, 25.88], [-3.82, 2.0, 26.0], [-2.81, 0.04, 26.22], [-3.43, 4.86, 26.77], [-5.54, 0.86, 7.11], [-5.31, 5.8, 8.05], [-6.37, 3.84, 8.03], [-9.09, 4.19, 8.25], [-10.24, 2.32, 8.43], [-9.37, 0.34, 9.1], [-6.83, 6.02, 9.28], [-7.58, 4.04, 9.73], [-6.47, 2.04, 9.94], [-8.98, 2.52, 10.27], [-7.94, 0.57, 10.48], [-8.6, 5.34, 11.01], [-6.02, 4.21, 11.2], [-5.36, 2.32, 11.86], [-6.4, 0.32, 12.01], [-9.06, 0.79, 12.26], [-10.12, 5.52, 12.37], [-9.47, 3.59, 13.04], [-6.88, 2.49, 13.23], [-7.53, 0.53, 13.84], [-6.5, 5.29, 13.99], [-8.99, 5.77, 14.24], [-7.96, 3.79, 14.39], [-8.61, 1.84, 15.0], [-6.02, 0.73, 15.19], [-5.37, 5.52, 15.84], [-6.43, 3.54, 15.98], [-9.08, 4.02, 16.22], [-10.13, 2.03, 16.36], [-9.48, 0.09, 17.01], [-6.9, 5.72, 17.2], [-7.55, 3.77, 17.81], [-6.51, 1.78, 17.96], [-9.0, 2.27, 18.21], [-7.97, 0.28, 18.36], [-8.62, 5.07, 18.97], [-6.03, 3.96, 19.16], [-5.39, 2.02, 19.81], [-6.44, 0.03, 19.95], [-9.09, 0.51, 20.19], [-10.14, 5.27, 20.33], [-9.5, 3.32, 20.97], [-6.91, 2.21, 21.17], [-7.58, 0.26, 21.77], [-6.52, 5.03, 21.94], [-9.02, 5.49, 22.2], [-7.99, 3.51, 22.31], [-8.68, 1.6, 22.92], [-6.18, 0.4, 23.28], [-5.38, 5.26, 23.78], [-6.45, 3.37, 23.94], [-9.04, 3.73, 24.25], [-10.16, 1.74, 24.37], [-9.31, 6.54, 24.83], [-6.58, 5.31, 25.68], [-7.62, 3.41, 25.76], [-6.59, 1.6, 25.79], [-9.04, 1.94, 26.24], [-7.93, 0.11, 26.23], [-8.87, 4.71, 26.9], [-7.97, 2.86, 43.29], [-8.9, 4.98, 42.72], [-9.95, 0.36, 43.08], [-10.2, 2.69, 42.57], [-0.92, 5.1, 42.25], [-2.09, 3.1, 41.88], [-6.68, 4.16, 41.81], [-8.26, 2.09, 41.04], [-9.59, 6.51, 40.78], [-9.53, 4.09, 40.63], [-0.16, 1.99, 40.1], [-1.42, 4.14, 39.81], [-6.54, 3.15, 39.67], [-7.74, 5.19, 39.48], [-3.64, 4.35, 38.92], [-9.97, 5.32, 38.48], [-0.68, 2.84, 38.03], [-1.85, 5.43, 37.57], [-8.2, 4.09, 37.29], [-2.94, 3.05, 37.18], [-9.33, 1.85, 36.73], [-0.08, 6.5, 36.33], [-0.0, 4.15, 36.24], [-1.18, 1.95, 35.76], [-7.55, 3.11, 35.29], [-2.28, 4.13, 35.2], [-8.6, 5.41, 34.78], [-9.82, 0.83, 34.34], [-9.74, 3.15, 34.24], [-0.51, 5.19, 33.96], [-6.87, 4.42, 33.48], [-7.96, 1.98, 32.99], [-3.93, 2.77, 32.63], [-10.32, 2.17, 32.24], [-1.1, 4.15, 31.73], [-6.08, 3.18, 31.64], [-2.19, 1.9, 31.28], [-8.41, 3.15, 30.83], [-3.52, 4.17, 30.89], [-9.6, 5.2, 30.19], [-0.2, 2.82, 29.9], [-0.35, 0.48, 29.34], [-1.53, 5.18, 29.48], [-7.9, 3.98, 28.65], [-2.62, 3.0, 29.08], [-8.92, 1.6, 28.28], [-10.34, 4.22, 27.99], [-0.97, 2.16, 27.69], [-2.78, 6.23, 43.29], [-3.7, 1.61, 42.72], [-4.75, 3.72, 43.08], [-5.01, 6.06, 42.57], [-6.11, 1.73, 42.25], [-7.28, 6.47, 41.88], [-1.49, 0.79, 41.81], [-3.07, 5.46, 41.04], [-4.4, 3.14, 40.78], [-4.34, 0.72, 40.63], [-5.35, 5.36, 40.1], [-6.62, 0.77, 39.81], [-1.35, 6.52, 39.67], [-2.54, 1.82, 39.48], [-8.84, 0.98, 38.92], [-4.78, 1.95, 38.48], [-5.87, 6.21, 38.03], [-7.04, 2.06, 37.57], [-3.01, 0.73, 37.29], [-8.13, 6.42, 37.18], [-4.14, 5.22, 36.73], [-5.27, 3.13, 36.33], [-5.2, 0.78, 36.24], [-6.37, 5.32, 35.76], [-2.35, 6.48, 35.29], [-7.47, 0.76, 35.2], [-3.41, 2.04, 34.78], [-4.62, 4.2, 34.34], [-4.54, 6.52, 34.24], [-5.7, 1.82, 33.96], [-1.68, 1.05, 33.48], [-2.76, 5.37, 33.02], [-9.15, 6.2, 32.6], [-5.14, 5.52, 32.28], [-6.32, 0.79, 31.76], [-0.89, 6.53, 31.62], [-7.45, 5.29, 31.34], [-3.3, 6.47, 30.93], [-8.77, 0.84, 30.78], [-4.45, 1.8, 30.34], [-5.55, 6.09, 30.0], [-5.6, 3.8, 29.36], [-6.73, 1.77, 29.44], [-2.67, 0.67, 28.88], [-7.77, 6.37, 29.04], [-3.76, 5.04, 28.58], [-4.92, 0.73, 28.24], [-6.03, 5.49, 27.65]], "relaxed_positions_A": [[-0.35, 0.86, 7.11], [-0.12, 5.8, 8.05], [-1.18, 3.84, 8.03], [-3.9, 4.19, 8.25], [-5.04, 2.32, 8.43], [-4.18, 0.34, 9.1], [-1.63, 6.02, 9.28], [-2.38, 4.04, 9.73], [-1.28, 2.04, 9.94], [-3.78, 2.52, 10.27], [-2.75, 0.57, 10.48], [-3.41, 5.34, 11.01], [-0.83, 4.21, 11.2], [-0.17, 2.32, 11.86], [-1.21, 0.32, 12.01], [-3.87, 0.79, 12.26], [-4.93, 5.52, 12.37], [-4.28, 3.59, 13.04], [-1.69, 2.49, 13.23], [-2.34, 0.53, 13.84], [-1.3, 5.29, 13.99], [-3.8, 5.77, 14.24], [-2.76, 3.79, 14.39], [-3.41, 1.84, 15.0], [-0.83, 0.73, 15.19], [-0.18, 5.52, 15.84], [-1.23, 3.54, 15.98], [-3.88, 4.02, 16.22], [-4.94, 2.03, 16.36], [-4.29, 0.09, 17.01], [-1.7, 5.72, 17.2], [-2.35, 3.77, 17.81], [-1.32, 1.78, 17.96], [-3.81, 2.27, 18.21], [-2.78, 0.28, 18.36], [-3.43, 5.07, 18.97], [-0.84, 3.96, 19.16], [-0.19, 2.02, 19.81], [-1.25, 0.03, 19.95], [-3.9, 0.51, 20.19], [-4.95, 5.27, 20.33], [-4.3, 3.32, 20.97], [-1.72, 2.21, 21.17], [-2.37, 0.28, 21.8], [-1.32, 5.03, 21.94], [-3.84, 5.51, 22.18], [-2.79, 3.52, 22.31], [-3.49, 1.59, 22.88], [-0.9, 0.45, 23.22], [-0.19, 5.25, 23.79], [-1.23, 3.3, 23.91], [-3.87, 3.78, 24.14], [-4.98, 1.79, 24.34], [-4.21, 6.57, 24.81], [-1.51, 5.45, 25.32], [-2.43, 3.48, 25.71], [-1.32, 1.54, 25.86], [-3.8, 1.99, 25.99], [-2.81, 0.06, 26.24], [-3.46, 4.86, 26.72], [-5.54, 0.86, 7.11], [-5.31, 5.8, 8.05], [-6.37, 3.84, 8.03], [-9.09, 4.19, 8.25], [-10.24, 2.32, 8.43], [-9.37, 0.34, 9.1], [-6.83, 6.02, 9.28], [-7.58, 4.04, 9.73], [-6.47, 2.04, 9.94], [-8.98, 2.52, 10.27], [-7.94, 0.57, 10.48], [-8.6, 5.34, 11.01], [-6.02, 4.21, 11.2], [-5.36, 2.32, 11.86], [-6.4, 0.32, 12.01], [-9.06, 0.79, 12.26], [-10.12, 5.52, 12.37], [-9.47, 3.59, 13.04], [-6.88, 2.49, 13.23], [-7.53, 0.53, 13.84], [-6.5, 5.29, 13.99], [-8.99, 5.77, 14.24], [-7.96, 3.79, 14.39], [-8.61, 1.84, 15.0], [-6.02, 0.73, 15.19], [-5.37, 5.52, 15.84], [-6.43, 3.54, 15.98], [-9.08, 4.02, 16.22], [-10.13, 2.03, 16.36], [-9.48, 0.09, 17.01], [-6.9, 5.72, 17.2], [-7.55, 3.77, 17.81], [-6.51, 1.78, 17.96], [-9.0, 2.27, 18.21], [-7.97, 0.28, 18.36], [-8.62, 5.07, 18.97], [-6.03, 3.96, 19.16], [-5.39, 2.02, 19.81], [-6.44, 0.03, 19.95], [-9.09, 0.51, 20.19], [-10.14, 5.27, 20.33], [-9.5, 3.32, 20.97], [-6.91, 2.21, 21.17], [-7.58, 0.26, 21.79], [-6.51, 5.02, 21.93], [-9.02, 5.49, 22.18], [-7.98, 3.51, 22.33], [-8.67, 1.59, 22.91], [-6.18, 0.4, 23.27], [-5.38, 5.26, 23.79], [-6.46, 3.38, 23.95], [-9.05, 3.73, 24.24], [-10.16, 1.75, 24.37], [-9.31, 6.53, 24.83], [-6.58, 5.31, 25.68], [-7.62, 3.4, 25.78], [-6.59, 1.58, 25.77], [-9.03, 1.94, 26.22], [-7.94, 0.11, 26.24], [-8.87, 4.71, 26.89], [-7.99, 2.85, 43.29], [-8.91, 4.97, 42.73], [-9.97, 0.34, 43.08], [-10.22, 2.68, 42.57], [-0.93, 5.09, 42.25], [-2.11, 3.09, 41.88], [-6.7, 4.15, 41.81], [-8.28, 2.08, 41.05], [-9.61, 6.5, 40.78], [-9.55, 4.08, 40.64], [-0.18, 1.98, 40.1], [-1.44, 4.13, 39.81], [-6.56, 3.14, 39.68], [-7.76, 5.18, 39.48], [-3.66, 4.34, 38.92], [-9.99, 5.31, 38.48], [-0.7, 2.83, 38.04], [-1.87, 5.42, 37.57], [-8.22, 4.08, 37.29], [-2.96, 3.04, 37.18], [-9.35, 1.84, 36.73], [-0.1, 6.49, 36.33], [-0.02, 4.14, 36.24], [-1.2, 1.94, 35.76], [-7.56, 3.1, 35.29], [-2.29, 4.12, 35.2], [-8.62, 5.39, 34.79], [-9.83, 0.82, 34.34], [-9.75, 3.14, 34.24], [-0.52, 5.18, 33.96], [-6.89, 4.41, 33.48], [-7.98, 2.01, 32.99], [-3.96, 2.76, 32.62], [-10.34, 2.15, 32.24], [-1.12, 4.15, 31.72], [-6.12, 3.18, 31.63], [-2.2, 1.94, 31.29], [-8.42, 3.13, 30.82], [-3.51, 4.15, 30.87], [-9.59, 5.17, 30.2], [-0.22, 2.79, 29.88], [-0.32, 0.43, 29.26], [-1.52, 5.17, 29.5], [-7.9, 3.96, 28.63], [-2.64, 2.98, 29.05], [-8.93, 1.61, 28.28], [-10.34, 4.19, 27.98], [-0.99, 2.13, 27.67], [-2.79, 6.22, 43.29], [-3.72, 1.6, 42.73], [-4.77, 3.71, 43.08], [-5.03, 6.05, 42.57], [-6.13, 1.72, 42.25], [-7.3, 6.46, 41.88], [-1.51, 0.78, 41.81], [-3.09, 5.45, 41.05], [-4.42, 3.13, 40.78], [-4.36, 0.71, 40.64], [-5.37, 5.35, 40.1], [-6.64, 0.76, 39.81], [-1.37, 6.51, 39.68], [-2.56, 1.81, 39.48], [-8.86, 0.97, 38.92], [-4.8, 1.94, 38.48], [-5.89, 6.2, 38.04], [-7.06, 2.05, 37.57], [-3.03, 0.71, 37.29], [-8.15, 6.41, 37.18], [-4.16, 5.21, 36.73], [-5.29, 3.12, 36.33], [-5.22, 0.77, 36.24], [-6.39, 5.31, 35.76], [-2.37, 6.47, 35.29], [-7.49, 0.75, 35.2], [-3.43, 2.03, 34.79], [-4.64, 4.19, 34.34], [-4.56, 6.51, 34.24], [-5.72, 1.81, 33.96], [-1.7, 1.04, 33.48], [-2.77, 5.38, 33.02], [-9.18, 6.17, 32.6], [-5.14, 5.5, 32.27], [-6.34, 0.78, 31.75], [-0.9, 6.56, 31.6], [-7.44, 5.31, 31.34], [-3.29, 6.46, 30.93], [-8.76, 0.82, 30.79], [-4.47, 1.77, 30.37], [-5.54, 6.07, 29.98], [-5.59, 3.78, 29.31], [-6.74, 1.78, 29.46], [-2.65, 0.66, 28.91], [-7.76, 6.35, 29.04], [-3.74, 5.02, 28.56], [-4.93, 0.73, 28.23], [-6.03, 5.45, 27.63]], "largest_force_eV_per_A": 0.015}, "notes_on_the_results": {"warnings": ["HfZrO₄'s bare levels, and so the dipole, are those of its partly filled plane, and may be far from a real surface's. So may the line-up, where the crystals hardly bond."]}, "run_times": ["structure search with the learned potential PET-MAD and D3 (216 atoms): 1,311 s on 16 vCPUs (AMD EPYC).", "r²SCAN+rVV10 potentials and edges of a bulk crystal in our DFT code (12 atoms): 6 s on 16 vCPUs (AMD EPYC).", "HSE06 band edges of a bulk crystal in our DFT code (12 atoms): 9 s on 16 vCPUs (AMD EPYC).", "r²SCAN+rVV10 relaxation of a slab in our DFT code, 7 runs (96 to 216 atoms): 150 to 2,128 s each on 16 vCPUs (AMD EPYC, Intel Xeon).", "r²SCAN+rVV10 single point of a slab in our DFT code, 3 runs (216 atoms): 575 to 649 s each on 60 vCPUs (AMD EPYC).", "r²SCAN+rVV10 single point of a slab in our DFT code, 4 runs (96 to 120 atoms): 235 to 430 s each on 16 vCPUs (AMD EPYC)."]}